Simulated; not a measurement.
{"formula": "Fr2KZrOF5", "space_group": "I4mm", "property": "effective masses", "method": {"name": "r²SCAN without spin–orbit coupling or phonons, as the bare bands' conductivity masses, averaged over each edge's carriers at 300 K", "program": "The DFT code and BoltzTraP2 26.3.1"}, "notes": ["A carrier's mass is the harmonic mean over directions.", "The distance to the next band is the least at one k-point, among the states within 0.1 eV of the edge.", "Spin–orbit coupling on its heavy atoms can change the masses markedly.", "Spin–orbit coupling splits a degenerate valence top, and can make the holes' density-of-states mass lighter.", "Values are capped at 50 mₑ. A heavier mass is only rough, and the interpolation's noise can make it far too light.", "Coordinates of k are in the reciprocal axes of the conventional cell.", "The remaining notes are on the crystal's structure and ground state.", "Nearly all the compounds of Fr from which the hull is built are copies of like elements' compounds, so a missing competing phase is likelier than usual.", "The gap of a halide in r²SCAN is typically 25 to 35% too narrow, by our tests."], "caution": "Some of these results are doubtful; see the notes after them.", "values": {"electron_mass_mₑ": 0.44, "electron_masses_by_direction_mₑ": {"in the ab plane": 0.47, "along c": 0.39}, "electron_density_of_states_mass_mₑ": 0.44, "effective_density_of_conduction_states_at_300_K_per_cm3": 7.2e+18, "conduction_bottom_at": "Γ", "distance_to_the_next_conduction_band_eV": 0.12, "hole_mass_mₑ": 3.7, "hole_masses_by_direction_mₑ": {"in the ab plane": 2.5, "along c": "over 50"}, "hole_density_of_states_mass_mₑ": 19, "effective_density_of_valence_states_at_300_K_per_cm3": 2e+21, "valence_top_at": "zone-boundary point k = (0, 0, 1)", "distance_to_the_next_valence_band_eV": 0.0}, "structure": {"cell": {"a": 6.62, "c": 9.424}, "sites": [["Fr", "4b", 0, 0.5, 0], ["K", "2a", 0, 0, 0.2438], ["Zr", "2a", 0, 0, 0.7633], ["O", "2a", 0, 0, 0.9607], ["F", "2a", 0, 0, 0.5275], ["F", "8c", 0.2205, 0.2205, 0.7399]], "relaxed_in": "r²SCAN", "starting_structure": "a guess, made by putting other elements into another crystal's structure, with its cell estimated from like compounds, by learned potentials and a fit to DFT's volumes"}, "ground_state": {"method": "r²SCAN", "program": "dft", "energy_above_hull_meV_per_atom": 0, "magnetic_order": "none"}, "notes_on_the_results": {"notes": ["Holes, whose edge lies at the zone-boundary point k = (0, 0, 1): 2.51 mₑ in the ab plane and 150 along c, with a harmonic mean of 3.73. Their density-of-states mass, with all bands and valleys, is 18.5 mₑ. Two bands meet at the edge, to within 5 meV."], "on_the_method": {"known_error": "We have no test on bands as narrow as its holes', whose masses depend strongly on the functional, and whose real carriers often hop as small polarons, while in our tests the electrons' masses of 12 semiconductors were 8% off HSE06's."}}, "run_times": {"this_property": ["r²SCAN single point with band energies, 2 runs (10 atoms, 75 k-points): 24 s (bands at 1 k-point) and 32 s (bands at 30 k-points) on 4 vCPUs (Intel Xeon).", "r²SCAN single point with band energies, 5 runs (10 atoms, 75 k-points): from 21 s (bands at 252 k-points) to 72 s (bands at 320 k-points) on 16 vCPUs (Intel Xeon), summing to 3.4 min.", "BoltzTraP2, band interpolation and Boltzmann transport (10 atoms, 5 bands, 679 irreducible k-points): 15 s on 4 vCPUs (AMD EPYC).", "Together these used 59 vCPU-minutes."]}}